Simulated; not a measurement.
{"formula": "Na2TcH9", "space_group": "P-62m", "property": "Bader charges", "method": {"name": "r²SCAN, with Bader's analysis of the density", "program": "our DFT code", "known_error": "In our tests on over 100 crystals, our DFT code's and VASP's mean charges of an element differed by 0.01 e in the median, and by about 0.3 e at most, in perchlorates, where our DFT code's match a calculation with all the electrons."}, "notes": ["Sites are numbered by element in the order of the structure's list, and are given only where an element's atoms differ by 0.05 e or more.", "A Bader charge is not an oxidation state: in a salt it's usually smaller, and in an alloy it also counts how the atoms share the space.", "Our own script averages the atoms' charges, and gives any maximum of the density on a bond between two like atoms of a non-metal or metalloid to those atoms.", "The remaining notes are on the crystal's structure and ground state.", "The gap in r²SCAN is typically 20 to 30% too narrow, by our tests."], "values": {"mean_charges_e": {"Na": 0.88, "Tc": 0.96, "H": -0.3}, "charges_of_unlike_sites_e": {"H1": -0.24, "H2": -0.34, "H3": -0.24, "H4": -0.33}, "mean_basin_volumes_Å3": {"Na": 9.6, "Tc": 12.6, "H": 8.6}}, "structure": {"cell": {"a": 8.637, "c": 5.068}, "sites": [["Na", "3f", 0.3992, 0, 0], ["Na", "3g", 0.7341, 0, 0.5], ["Tc", "1a", 0, 0, 0], ["Tc", "2d", "1/3", "2/3", 0.5], ["H", "3f", 0.8092, 0, 0], ["H", "6i", 0.1386, 0, 0.2319], ["H", "6k", 0.1394, 0.4805, 0.5], ["H", "12l", 0.2007, 0.673, 0.2626]], "relaxed_in": "r²SCAN", "starting_structure": "a guess, made by putting other elements into another crystal's structure, and relaxing or resizing it with learned potentials"}, "ground_state": {"method": "r²SCAN", "program": "our DFT code", "energy_above_hull_meV_per_atom": 0, "magnetic_order": "none"}, "run_times": {"this_property": ["Our DFT code, r²SCAN single point with Bader charges (36 atoms, 200 k-points): 10 s on 16 vCPUs (Intel Xeon)."]}}